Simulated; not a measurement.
{"film": "amorphous Sn–Zn oxide (Sn:Zn = 1:1)", "defect": "one H in an oxygen vacancy", "series": "Single H atoms in oxygen vacancies in amorphous Sn–Zn oxide (Sn:Zn = 1:1), from site to site", "method": "Plane-wave PAW DFT in our DFT code, at the one k-point (¼, ¼, ¼) and at the film's own fixed lattice. r²SCAN found the structures, with the middle of a smooth cutoff at 330 eV in the searches and then at 540 eV. HSE06, DD-PBE0 and HISS are single points at those structures, at 510 eV. DD-PBE0 has 1/ε∞ = 0.263 of exact exchange, by the film's calculated ε∞, and HISS is a double range-separated hybrid. An even number of electrons was relaxed without spin, and then tested for a lower magnetic state in r²SCAN, but in the hybrids only at saddles with a narrow gap. \"HSE06, relaxed\" is no single point, but has each structure converged again in HSE06. At each charge DFT relaxed starting structures about the site, and for a full shell that stayed there a learned potential proposed more. The lowest form at the site was taken, which needn't be the lowest in the cell. Where hops were searched, it then settled, step by step, into any lower minimum that it reaches with its electrons kept, either over less than 0.2 eV or, if that minimum is no hop away, by a way no higher than its lowest hop. Values are for the settled form unless they say otherwise. Only forms with the H on metal were searched, and a hydroxyl beside trapped electrons may lie lower, as one did by 1.1 eV in r²SCAN in a cell of amorphous SnO₂. Further electrons count as the defect's if a metal within 4.2 Å of the H has a good share of them, so their trap may be a new bond beside it. Some starts at −1 moved metals, an O or the H by 1 to 3 Å to make room for one, and how fast such a form arises is unknown. The learned potential followed up only the first round of those starts, and only where that gave a new or lower form. A hop moves an O or H by over 1.5 Å to another site, or changes what an H is bonded to. It keeps any trapped electrons at every minimum and saddle on its way, and in r²SCAN has a barrier back of at least 0.15 eV. Its barrier is r²SCAN's highest saddle over the start, with no zero-point energy or correction for images. Where it has several, those within 0.1 eV of that one were tested too, and some lower ones, as where its prefactor is large. Its rate adds the waiting time over any of them that lengthens the wait by a quarter or more in some method. An untested one may still be the slowest. A rate is along that one way, and counts no time in any minimum but the start. A hop's end may fall further. A single hop may be undone, so these aren't the activation energies of diffusion. Climbing-image nudged elastic bands (NEBs) ran towards the likeliest neighbouring minima. A saddle was sought at each hump, and any that converged was relaxed down both sides, until saddles, or NEBs with no hump, joined the two ends, or a few rounds had run. The lowest hops found are given, with each sort of end in turn. Rates are from harmonic transition-state theory with quantum modes and no thermal expansion, times Skodje and Truhlar's tunnelling factor for a parabolic barrier. A prefactor is one saddle's rate divided by exp(−barrier/kT), so it includes the zero-point energy, which the barrier leaves out. Every method's rate has r²SCAN's prefactor, in which any other mode within 15 cm⁻¹ of zero counts as 15. The modes are the whole cell's, at the lower cutoff. Structures and charges are r²SCAN's. A metal counts as bonded to O and to H within 2.6 and 2.35 Å for Sn and 2.5 and 2.25 Å for Zn. A bond to O is broken or made if it passes that by 0.15 Å on both sides. Coordinates are in Å from the O, the vacant site, the H or the middle of two H.", "film's_making": "The film is modelled by 6 cubic and periodic cells of 155 atoms, with no surface and no hydrogen of their own. They're fully oxidised (Sn at +4, Zn at +2), so no cation dopes them, and they have no carriers. A learned potential cooled each from a melt, at 30 K/ps from 1,900 to 700 K, at no pressure. Its cations began mixed at random, and cells so small can't show whether they would separate. r²SCAN relaxed the cells to zero pressure, though a cube keeps a shear stress, mostly of 1 to 2 GPa, and aged them: it put a vacancy (neutral, and +2) or a proton at each O, or a hydride beside each metal atom, relaxed, undid that and relaxed again, and kept forms that were over 0.04 eV lower with no O–O or metal–metal bond. A wider search can still find lower ones. A sputtered or ALD film isn't made so, and its structure may differ.", "known_errors": "A random sample of defects was repeated, across some tens of amorphous oxides of In or Sn with various other cations. At the same structures, 55 r²SCAN barriers differed in VASP by 0.04 eV (root mean square; 5% of their mean). Against the RPA at the same structures, 227 barriers differed by 14% of their mean in r²SCAN, 8% in HSE06, 7% in DD-PBE0 and 18% in HISS (root mean squares). On average r²SCAN's were 7% lower, and HISS's 7% higher. The following tests are of the same methods in amorphous In–Ga–Zn oxides, and not in this film. At 34 sites r²SCAN's search was repeated with twice the effort and another seed. Of their 50 lowest barriers, 37 stayed within 0.05 eV. The rest moved by a median of 24%, and three several-fold, mostly as the defect began in another form. At the full cutoff and with opposite finite differences, 12 hops' r²SCAN prefactors moved by 0.08 of a decade (root mean square; 20%), but the harmonic approximation itself wasn't tested. Converged again in cells eight times as large, in r²SCAN at the lower cutoff, 61 barriers moved by 0.10 eV (root mean square; 12% of their mean), and most where the defect rearranges the film widely. Nine more had saddles whose filled level lay over r²SCAN's conduction edge or within 0.3 eV of it, and at least four of those ionised. Even with their electrons kept at the defect, the nine fell by 25% on average (17% in HSE06 at those structures), and two by over 75%.", "lab_check": "Nothing that this method gives for defects in this film has been checked against measurements. Against six measured amorphous oxides with Sn or Mg, HSE06's gaps were on average 31% too narrow, and HISS's and DD-PBE0's 12 and 15% off (root mean squares). What follows is of the same method in oxides of In, Ga and Zn alone. We found no measured barrier or rate that is known to be this defect's, so these values are unchecked. Models of films' anneals and transistors' drift that were built on like calculations have missed their tests against measurements.", "cell": {"atoms": "Sn31 Zn31 O93", "side_Å": 12.5, "film's_density_g/cm³": 6.2}, "site": "cell 1, site 131 (Sn2Zn), an O that was chosen at random, apart from its cell's others", "charges": [{"charge": "+1", "start": {"vacant_O_site_in_the_perfect_film": {"its_metals_(and_how_many_O_each_has)": "Zn at 1.95 Å (4 O), Sn at 2.08 Å (6 O), Sn at 2.09 Å (6 O)", "Bader_charge_e": -1.3, "electron's_potential_energy_over_the_mean_at_O_eV": -0.22}, "hydrogen_is": "H on metal", "hydrogen": [{"nearest_O_Å": 2.888, "its_metals": "Zn at 1.87 Å (4 O), Sn at 1.93 Å (5 O)", "Bader_charge_e": -0.46}]}, "search": "36 relaxations at neighbouring places, 32 NEBs and 46 saddles", "hops": [{"hop": "from H on metal to a hydroxyl", "saddles_on_the_way": 1, "H_moves_Å": [2.64], "film's_change": {"furthest_move": "Zn by 0.35 Å"}, "saddle": {"its_unstable_mode_moves_most": "H", "hydrogen": [{"nearest_O_Å": 1.455, "its_metals": "Zn at 1.92 Å (4 O), Sn at 2.19 Å (5 O)", "Bader_charge_e": -0.02}], "atoms_within_3.5_Å_of_the_moving_H_xyz": "H 0.00 0.00 0.00; O 0.54 1.01 0.90; Zn 0.29 -1.24 1.43; Sn -1.40 -0.47 -1.61; O -0.86 1.48 -1.76; O -1.34 -0.56 2.38; O -2.83 0.35 -0.12; Sn -0.53 1.48 2.54; Zn -1.82 2.43 -0.42; Zn -2.88 -1.04 1.22; Zn 1.95 2.48 1.05; O 2.01 -1.15 2.39; Sn 3.19 0.13 -1.43", "imaginary_wavenumber_cm⁻¹": 1388}, "end": {"hydrogen_is": "a hydroxyl", "hydrogen": [{"nearest_O_Å": 1.009, "next_O_Å": 1.72, "between_those_O_Å": 2.72, "nearest_O's_metals": "Zn at 2.01 Å (4 O), Sn at 2.08 Å (6 O)", "Bader_charge_e": 0.63}], "trapped_electrons": {"of_the_highest_filled_level": "Sn with 5 O has 20% (and gains 0.81 e), Zn with 3 O has 16% (and gains 0.30 e)", "closest_of_those_metals": "Sn–Zn at 3.15 Å, against 3.56 in the perfect film"}}, "end_over_the_start_eV": {"r²SCAN": -0.12, "HSE06": -0.14, "DD-PBE0": -0.12, "HISS": 0.04, "HSE06, relaxed": -0.14}, "barrier_eV": {"r²SCAN": 1.42, "HSE06": 1.52, "DD-PBE0": 1.55, "HISS": 1.76, "HSE06, relaxed": 1.52}, "barrier's_range_across_methods": {"eV": 0.33, "percent_of_their_mean": 21}, "zero-point_change_eV": -0.07, "rates": {"100 °C": {"prefactor_THz": 940.0, "log10_of_the_rate_per_second": {"r²SCAN": -4.3, "HSE06": -5.5, "DD-PBE0": -5.9, "HISS": -8.7, "HSE06, relaxed": -5.5}, "range_in_decades": 4.5, "H's_rate_over_D's": 4.7}, "250 °C": {"prefactor_THz": 250.0, "log10_of_the_rate_per_second": {"r²SCAN": 0.7, "HSE06": -0.2, "DD-PBE0": -0.5, "HISS": -2.5, "HSE06, relaxed": -0.2}, "range_in_decades": 3.2, "H's_rate_over_D's": 2.2}, "400 °C": {"prefactor_THz": 160.0, "log10_of_the_rate_per_second": {"r²SCAN": 3.6, "HSE06": 2.8, "DD-PBE0": 2.6, "HISS": 1.1, "HSE06, relaxed": 2.9}, "range_in_decades": 2.5, "H's_rate_over_D's": 1.8}}}, {"hop": "from H on metal to a hydroxyl", "saddles_on_the_way": 1, "H_moves_Å": [3.05], "film's_change": {"furthest_move": "Zn by 1.24 Å", "move_over_0.5_Å": "1 Zn", "bonds_broken": "1 Zn–O", "bonds_made": "2 Zn–O"}, "saddle": {"its_unstable_mode_moves_most": "H", "hydrogen": [{"nearest_O_Å": 1.43, "next_O_Å": 2.35, "between_those_O_Å": 2.75, "nearest_O's_metals": "Sn at 2.03 Å (5 O), Sn at 2.10 Å (6 O), Zn at 2.21 Å (5 O)", "its_metals": "Sn at 2.07 Å (5 O)", "Bader_charge_e": 0.03}], "atoms_within_3.5_Å_of_the_moving_H_xyz": "H 0.00 0.00 0.00; O -0.23 -1.40 0.14; Sn -0.27 1.69 -1.17; O -1.39 0.03 -1.90; Sn 1.78 -1.68 0.01; Zn -0.48 -1.63 -2.04; O -2.54 -0.05 0.92; Zn -1.60 1.37 1.74; O 1.84 -0.87 1.91; Zn 1.65 1.33 1.96; Sn -2.01 -1.97 1.10; O 1.46 -1.74 -1.99; O -1.61 2.70 0.35; O -0.07 1.84 2.86; O -1.15 -1.38 2.90; O 0.80 1.51 -3.02", "imaginary_wavenumber_cm⁻¹": 1369}, "end": {"hydrogen_is": "a hydroxyl", "hydrogen": [{"nearest_O_Å": 0.98, "next_O_Å": 1.82, "between_those_O_Å": 2.71, "nearest_O's_metals": "Zn at 1.96 Å (4 O), Sn at 2.19 Å (6 O), Sn at 2.47 Å (5 O)", "Bader_charge_e": 0.62}], "trapped_electrons": {"of_the_highest_filled_level": "Sn with 5 O has 26% (and gains 0.97 e), Zn with 4 O has 10% (and gains 0.15 e)", "closest_of_those_metals": "Sn–Zn at 3.18 Å, against 3.56 in the perfect film"}}, "end_over_the_start_eV": {"r²SCAN": -0.15, "HSE06": -0.1, "DD-PBE0": -0.08, "HISS": 0.12}, "barrier_eV": {"r²SCAN": 1.59, "HSE06": 1.7, "DD-PBE0": 1.73, "HISS": 2.02, "HSE06, relaxed": 1.7}, "barrier's_range_across_methods": {"eV": 0.43, "percent_of_their_mean": 25}, "zero-point_change_eV": -0.08, "rates": {"100 °C": {"prefactor_THz": 3100.0, "log10_of_the_rate_per_second": {"r²SCAN": -6.0, "HSE06": -7.4, "DD-PBE0": -7.9, "HISS": -11.8, "HSE06, relaxed": -7.4}, "range_in_decades": 5.8, "H's_rate_over_D's": 4.2}, "250 °C": {"prefactor_THz": 840.0, "log10_of_the_rate_per_second": {"r²SCAN": -0.4, "HSE06": -1.4, "DD-PBE0": -1.7, "HISS": -4.5, "HSE06, relaxed": -1.4}, "range_in_decades": 4.1, "H's_rate_over_D's": 2.1}, "400 °C": {"prefactor_THz": 550.0, "log10_of_the_rate_per_second": {"r²SCAN": 2.8, "HSE06": 2.0, "DD-PBE0": 1.8, "HISS": -0.4, "HSE06, relaxed": 2.0}, "range_in_decades": 3.2, "H's_rate_over_D's": 1.7}}, "notes": ["At the end, relaxing in HSE06 led to another structure, with a move of 1.4 Å, so that has no value."]}, {"hop": "from H on metal to a hydroxyl", "saddles_on_the_way": 1, "H_moves_Å": [3.15], "film's_change": {"furthest_move": "O by 0.45 Å", "bonds_broken": "2 Zn–O", "bonds_made": "1 Zn–O"}, "saddle": {"its_unstable_mode_moves_most": "H", "hydrogen": [{"nearest_O_Å": 1.513, "its_metals": "Sn at 2.07 Å (5 O), Sn at 2.30 Å (5 O)", "Bader_charge_e": 0.0}], "atoms_within_3.5_Å_of_the_moving_H_xyz": "H 0.00 0.00 0.00; O 0.25 -1.39 -0.55; Sn -1.27 1.64 0.02; Sn 0.56 -1.68 1.47; O -0.31 1.57 -1.87; Zn -1.77 -1.78 -0.45; O -2.51 0.00 -0.45; O -1.40 -1.97 1.55; O 2.63 0.98 -0.74; O 2.53 -1.36 1.09; Sn 1.57 2.10 -2.12; O 0.64 -0.83 3.31"}, "end": {"hydrogen_is": "a hydroxyl", "hydrogen": [{"nearest_O_Å": 0.983, "next_O_Å": 2.0, "between_those_O_Å": 2.97, "nearest_O's_metals": "Zn at 2.15 Å (5 O), Zn at 2.16 Å (5 O), Sn at 2.23 Å (5 O)", "Bader_charge_e": 0.61}], "trapped_electrons": {"of_the_highest_filled_level": "Sn with 5 O has 15% (and gains 0.64 e), Zn with 4 O has 12% (and gains 0.24 e), Sn with 5 O has 10% (and gains 0.38 e)", "closest_of_those_metals": "Zn–Sn at 3.21 Å, against 3.25 in the perfect film"}}, "end_over_the_start_eV": {"r²SCAN": -0.23, "HSE06": -0.2, "DD-PBE0": -0.17, "HISS": 0.0, "HSE06, relaxed": -0.21}, "barrier_eV": {"r²SCAN": 1.8, "HSE06": 1.91, "DD-PBE0": 1.94, "HISS": 2.19, "HSE06, relaxed": 1.91}, "barrier's_range_across_methods": {"eV": 0.39, "percent_of_their_mean": 20}, "notes": ["It has no rates, as the start or the saddle has another imaginary mode, or the saddle none."]}]}], "note_on_the_runs": "A run of rough relaxations has up to four, with the time of all and the steps of the longest.", "run_times": ["rough r²SCAN relaxations of a search, in our DFT code, 9 runs (155 atoms): 746 to 1,922 s each on 4 vCPUs (AMD EPYC, Intel Xeon).", "rough r²SCAN bands, with their saddles and descents, in our DFT code, 32 runs (155 atoms): 183 to 3,886 s each on 4 vCPUs (AMD EPYC, Intel Xeon).", "r²SCAN saddle search and single point, in our DFT code, 3 runs (155 atoms): 241 to 437 s each on 8 vCPUs (AMD EPYC, Intel Xeon).", "single points in HSE06, DD-PBE0, HISS, with the search for lower states, in our DFT code, 6 runs (155 atoms): 39 to 58 s each on one H100.", "HSE06 saddle search and single point, in our DFT code, 3 runs (155 atoms): 27 to 40 s each on one H100.", "r²SCAN relaxation and single point, in our DFT code, 3 runs (155 atoms): 225 to 762 s each on 8 vCPUs (Intel Xeon).", "HSE06 relaxation and single point, in our DFT code, 3 runs (155 atoms): 22 to 27 s each on one H100.", "the whole cell's rough r²SCAN force constants, by finite differences, in our DFT code, 4 runs (155 atoms): 145 to 176 s each on one H100."]}